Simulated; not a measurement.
{"property": "segregation of a dopant, solute or vacancy to a planar fault", "host": "Os", "host_structure": "hcp", "fault": "I2 stacking fault on (0 0 0 1)", "guest": "interstitial O", "series": ["Interstitials at the I2 stacking fault on (0 0 0 1) in hcp Os"], "definition": "A segregation energy is that of the cell with the guest at a site, less that with it at the reference, 12.6 Å from the fault's middle. A negative one means that the fault binds the guest.", "method": "r²SCAN, with plane waves and PAW, in a fixed periodic cell of 144 sites, in which the faults lie 26 Å apart and the guest 9.5 Å from its images. The learned potential PET-MAD, which knows no charge, relaxed 13 starts, in the empty spheres near the fault and far from it. r²SCAN relaxed every atom from 5 starts, among them the potential's lowest forms, keeping each start's symmetry. The plane waves faded out smoothly about a cutoff of 540 eV, with Gaussian smearing of 0.2 eV, and energies are taken to zero width. It was relaxed on 4×4×1 k-points, and its energy is on 7×7×2. The DFT code's search for lower electronic states ran on each final structure, on the coarser mesh, and included magnetic ones. PBEsol and RPBE repeated the main sites as single points on r²SCAN's structures, at 510 and 510 eV. The structures were scaled by 0.997 for PBEsol and 1.010 for RPBE, which brings the pure host to that functional's own volume. There is no spin–orbit coupling, and no vibration or temperature. Neighbours are listed out to 3.26 Å, or to 1.22 times the nearest one's distance if that is more.", "known_errors": "These segregation energies haven't been checked against measurements. Wider or longer cells, or denser k-meshes, moved the energies of ten substitutional solutes in nonmagnetic elemental metals by 0.005 eV (5%) on average, and at most by 0.02. Larger cells weren't tried in compounds. A search with three times the starts and no symmetry changed one of 13 cases drawn at random, none of them an interstitial, by over 0.01 eV. That was Ni in TiN, by 0.06, which can leave its site in several directions. A metal's expansion is an estimate, corrected by the finer mesh's stress and a guessed stiffness, and can differ by 0.05 Å from its relaxed structure's.", "segregation_energy_on_the_lowest_site_found_in_the_fault's_own_layers_eV": {"r2SCAN": -1.698, "PBEsol": -1.565, "RPBE": -1.534}, "agreement": "The methods agree on the sign. They span 0.164, or 10% of their mean size.", "sites": [{"height_ang": -0.54, "segregation_energy_eV": {"r2SCAN": -1.698, "PBEsol": -1.565, "RPBE": -1.534}, "r2SCAN": {"neighbours_ang": "1 Os at 1.942, 3 Os at 1.953, 3 Os at 3.176, 3 Os at 3.199, 6 Os at 3.214", "bader_charge_e": -1.07, "segregation_on_the_coarser_mesh_eV": -1.768}}, {"height_ang": 1.6, "segregation_energy_eV": {"r2SCAN": -1.346}, "r2SCAN": {"neighbours_ang": "4 Os at 1.953, 3 Os at 3.163, 2 Os at 3.179, 1 Os at 3.188, 6 Os at 3.215", "bader_charge_e": -1.07, "segregation_on_the_coarser_mesh_eV": -1.418}}, {"height_ang": -3.94, "segregation_energy_eV": {"r2SCAN": 0.025}, "r2SCAN": {"neighbours_ang": "1 Os at 1.895, 3 Os at 1.930, 1 Os at 2.869, 6 Os at 3.125, 3 Os at 3.214", "bader_charge_e": -1.05, "segregation_on_the_coarser_mesh_eV": 0.002}}, {"height_ang": -12.44, "segregation_energy_eV": {"r2SCAN": 1.219}, "r2SCAN": {"neighbours_ang": "3 Os at 1.915, 3 Os at 2.364, 3 Os at 3.124, 3 Os at 3.213", "bader_charge_e": -1.07, "segregation_on_the_coarser_mesh_eV": 1.21}}, {"height_ang": 12.56, "role": "the reference", "stands_at_eV": 0.0, "r2SCAN": {"neighbours_ang": "1 Os at 1.894, 3 Os at 1.932, 1 Os at 2.849, 6 Os at 3.135, 3 Os at 3.216", "bader_charge_e": -1.06}}], "relaxation_volume_at_the_reference_from_the_cell's_pressure_r2SCAN_ang3": 10.8, "clean_fault_r2SCAN": {"energy_mJ_per_m2": 810, "expansion_along_the_normal_ang": 0.08, "volume_for_each_site_ang3": 14.06}, "perfect_crystal_r2SCAN": {"space_group": "P6_3/mmc (194)", "unstrained_cell_to_which_the_indices_refer": {"a_ang": 2.738, "b_ang": 2.738, "c_ang": 4.318, "alpha": 90.0, "beta": 90.0, "gamma": 120.0}, "bulk_modulus_at_fixed_shape_and_sites_GPa": 427}, "structures_r2SCAN": {"about": "The atoms are those nearest the guest, in Å from it, with z along the fault's normal.", "cell_ang": [[8.214, -4.743, 0.0], [0.0, 9.485, 0.0], [-1.369, -0.79, 25.987]], "at_a_height_of_-0.54_ang": ["O 0.000 0.000 0.000", "Os -0.002 -0.001 1.942", "Os 0.000 1.841 -0.653", "Os 1.594 -0.921 -0.653", "Os -1.596 -0.922 -0.650", "Os -1.368 0.792 -2.753", "Os 0.002 -1.581 -2.753", "Os 1.373 0.793 -2.754", "Os 2.723 1.572 -0.584", "Os -0.003 -3.147 -0.582", "Os -2.727 1.571 -0.582", "Os -1.353 -2.382 1.678", "Os -2.739 0.019 1.678", "Os 1.358 -2.382 1.676", "Os -1.384 2.367 1.676", "Os 1.387 2.368 1.676", "Os 2.744 0.017 1.676", "Os 1.399 0.808 3.878", "Os -1.402 0.808 3.878", "Os -0.001 -1.618 3.878", "Os -2.761 -1.594 -2.787", "Os 2.767 -1.595 -2.786", "Os 0.002 3.194 -2.786", "Os 4.120 -0.827 -0.591", "Os 1.344 3.982 -0.591", "Os -1.349 3.982 -0.591", "Os 2.774 -3.159 -0.591"], "at_the_reference": ["O 0.000 0.000 0.000", "Os -0.001 0.000 1.894", "Os -1.529 0.882 -0.784", "Os -0.001 -1.765 -0.784", "Os 1.529 0.883 -0.784", "Os 0.000 0.000 -2.849", "Os 1.360 -2.370 1.536", "Os 2.734 0.007 1.535", "Os -1.373 2.363 1.536", "Os 1.373 2.364 1.535", "Os -2.734 0.007 1.535", "Os -1.361 -2.371 1.535", "Os 2.726 -1.575 -0.654", "Os 0.000 3.148 -0.654", "Os -2.728 -1.575 -0.655", "Os 1.392 -2.387 -2.848", "Os -1.371 2.400 -2.848", "Os -1.392 -2.388 -2.849", "Os -2.764 -0.011 -2.849", "Os 1.372 2.400 -2.849", "Os 2.765 -0.012 -2.849", "Os -1.425 0.822 3.759", "Os -0.001 -1.645 3.759", "Os 1.424 0.822 3.759", "Os 4.109 0.797 -0.656", "Os -2.744 3.160 -0.657", "Os 1.365 -3.957 -0.657", "Os 2.745 3.160 -0.656", "Os 2.744 -1.585 3.687", "Os -0.001 3.169 3.687"]}, "run_times": ["r²SCAN relaxation of the perfect crystal, in the DFT code (2 atoms): 24 s on 8 vCPUs (AMD EPYC).", "r²SCAN relaxation of a fault, with single points of it and of the perfect crystal, in the DFT code (12 atoms): 602 s on 16 vCPUs (AMD EPYC 9755).", "a search of a guest's sites and forms on the learned potential PET-MAD (144 atoms): 51 s on 16 vCPUs (Intel Xeon).", "r²SCAN runs of the wide cell without a guest, in the DFT code, 2 runs (144 atoms): 478 to 1,464 s each on 16 vCPUs (AMD EPYC 9755, Intel Xeon).", "r²SCAN relaxation and single point of a guest at one site, in the DFT code, 5 runs (145 atoms): 3,438 to 6,384 s each on 16 vCPUs (AMD EPYC, AMD EPYC 9755, Intel Xeon, Intel Xeon 6975P-C).", "PBEsol search for the perfect crystal's volume, in the DFT code (2 atoms): 12 s on 8 vCPUs (AMD EPYC).", "PBEsol single points on r²SCAN's structures, in the DFT code, 2 runs (145 atoms): 3,176 to 3,223 s each on 16 vCPUs (Intel Xeon).", "RPBE search for the perfect crystal's volume, in the DFT code (2 atoms): 15 s on 8 vCPUs (AMD EPYC).", "RPBE single points on r²SCAN's structures, in the DFT code, 2 runs (145 atoms): 2,280 to 2,587 s each on 16 vCPUs (AMD EPYC 9755, Intel Xeon 6975P-C)."]}